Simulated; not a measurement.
{"formula": "SrNb5O8", "space_group": "P4/m", "property": "Bader charges", "method": {"name": "r²SCAN, with Bader's analysis of the density", "program": "our DFT code", "known_error": "In our tests on over 100 crystals, our DFT code's and VASP's mean charges of an element differed by 0.01 e in the median, and by about 0.3 e at most, in perchlorates, where our DFT code's match a calculation with all the electrons."}, "notes": ["Sites are numbered by element in the order of the structure's list, and are given only where an element's atoms differ by 0.05 e or more.", "A Bader charge is not an oxidation state: in a salt it's usually smaller, and in an alloy it also counts how the atoms share the space.", "Our own script averages the atoms' charges, and gives any maximum of the density on a bond between two like atoms of a non-metal or metalloid to those atoms.", "Electrons between the atoms, as in an electride, count as an atom's unless the density has a maximum there."], "structure": {"cell": {"a": 6.564, "c": 4.105}, "sites": [["Sr", "1a", 0, 0, 0], ["Nb", "1c", 0.5, 0.5, 0], ["Nb", "4k", 0.2099, 0.3993, 0.5], ["O", "4j", 0.2015, 0.3828, 0], ["O", "4k", 0.0978, 0.7041, 0.5]], "relaxed_in": "r²SCAN", "starting_structure": "a guess, made by putting other elements into another crystal's structure, and relaxing or resizing it with learned potentials"}, "values": {"mean_charges_e": {"Sr": 1.69, "Nb": 1.74, "O": -1.3}, "charges_of_unlike_sites_e": {"Nb1": 1.25, "Nb2": 1.86}, "mean_basin_volumes_Å3": {"Sr": 17.3, "Nb": 11.8, "O": 12.6}}, "ground_state": {"method": "r²SCAN", "program": "our DFT code", "energy_above_hull_meV_per_atom": 3, "magnetic_order": "none"}, "run_times": {"this_property": ["Our DFT code, r²SCAN single point with Bader charges (14 atoms, 504 k-points): 8 s on 16 vCPUs (AMD EPYC)."]}}